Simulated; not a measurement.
{"material": "Pnnm CuSe₂(101) on Pca2₁ PtGeSe(010)", "family": "metals on semiconductors and insulators", "design": {"substrate": "PtGeSe", "film": "CuSe2", "fit": 1}, "method": "One abrupt interface between two stoichiometric slabs in vacuum, at 0 K, with the film strained to the substrate. Indices are on the axes of each space group's standard setting. Each crystal was relaxed beforehand in r²SCAN+rVV10 in VASP. The learned potential PET-MAD ranked its faces and endings, and with D3 chose the arrangement, and but for magnetic metals and some other magnets set the film's thinning and inner displacements and each slab's far face, which DFT holds as they are. r²SCAN+rVV10 in our DFT code (PAW, 480 eV, dipole correction) relaxed up to 6 Å on each side of the interface, and the same atoms of each slab alone, for up to three pairs of endings. The values are those of the pair with the highest work of separation less the cost of its two cuts, which is the potential's less what the bare slabs gain in DFT. Band edges are those of the unstrained bulk crystals in HSE06, plus any spin–orbit shift from r²SCAN in VASP, lined up by the atoms' potentials in each slab's middle, and followed to the interface along any field there.", "check_against_measurements": {"summary": "The barriers were compared with published measurements on 249 pairs, whatever face was measured and with a pair's two barriers related by its measured gap, and were 0.45 eV off for electrons and 0.53 for holes (root mean square), with the largest misses on wide gaps. Their differences between two substrates under one metal beat predicting none, though for electrons only narrowly without the gaps of over 5 eV, but those between two metals on one substrate didn't: they were 0.44 eV off against 0.38, though 70% of those measured at 0.2 eV or more had the right sign. The works were compared with those of 62 pairs, mostly from liquid drops on ceramics or glass and then raised by 28% (the median by which the solid metals' calculated surface energies exceed their liquids' measured surface tensions), and were 0.76 J/m² too high on average, most of all on nitrides, SiC and diamond, and their differences were worse than predicting none (1.04 against 0.54 J/m²). The dipole is unchecked. Where two metals' barriers were calculated to differ by 0.65 eV or more, the measured difference was typically a third of that, so a ranking of metals is the calculation's, and may not hold in real contacts. The 25 electron barriers that were calculated at 0.6 eV or less, with 1.5 eV or more for holes, were 0.5 eV too low on average. About a fifth of the library was added after this comparison: most of its magnets, ordered alloys and semimetals, every crystal of over 24 atoms, and those with Pr, Nd or a noble gas. Eleven electron barriers with those metals, seven of them Cr's, were then 0.77 eV off, or 0.43 without Cr on BN, which was 2.2 eV too low. Three more were stopped unfinished.", "properties": {"electron barrier": {"bar": "missed, with an error in a change of substrate of 0.63 eV, against a bar of 0.40 and 1.31 for predicting no change", "least_change_taken_as_resolved": "0.65 eV"}, "hole barrier": {"bar": "missed, with an error in a change of substrate of 0.80 eV, against a bar of 0.40 and 1.71 for predicting no change", "least_change_taken_as_resolved": "0.8 eV"}}, "failed": {"a barrier's change between two metals on one substrate": "an error of 0.44 eV, against a bar of 0.40 and 0.38 for predicting no change", "work of separation": "an error in a change of 1.04 J/m², against a bar of 0.45 and 0.54 for predicting no change"}}, "known_limit": "Against measurements of liquid metals on crystals with a gap, this method's works of separation did worse than predicting no change. They are those of ideal, clean faces, and can be many times the measured ones, above all on diamond, SiC and nitrides.", "warnings": ["Nothing tests how far the two crystals would react in time, or whether this interface could be grown. Other faces, endings or oxygen contents can give very different values."], "substrate": {"formula": "PtGeSe", "space_group": "Pca2_1", "lattice_lengths_A": [6.037, 6.093, 6.01], "face": "(010)", "cells_in_the_ending": 1, "outer_planes_before_relaxing": "Se₂, Pt₂ at 0.8 Å, Ge₂ at 1.5 Å, Ge₂ at 3.0 Å", "on_the_relaxed_bare_face": "each element's outermost atom lies at a depth of 0.0 Å for Se, 0.9 Å for Pt and 1.4 Å for Ge", "hse06_gap_eV": 0.9, "r2scan_rvv10_gap_without_spin_orbit_coupling_eV": 0.67, "spin_orbit_coupling_included": true, "bare_ionisation_energy_eV": 5.89, "bare_electron_affinity_eV": 4.99}, "film": {"formula": "CuSe2", "space_group": "Pnnm", "lattice_lengths_A": [5.006, 6.195, 3.737], "face": "(101)", "cells_in_the_ending": 1, "outer_planes_before_relaxing": "Se₂, Cu₂ at 0.6 Å, Se₂ at 1.1 Å, Se₂ at 3.0 Å", "on_the_relaxed_bare_face": "each element's outermost atom lies at a depth of 0.0 Å for Se and 0.8 Å for Cu", "note": "The lattice lengths are the unstrained crystal's, and the bare levels the strained film's.", "bare_work_function_eV": 5.13}, "fit": "1 cell of CuSe₂(101) on 1 of PtGeSe(010), with [010] along [001], in 36.3 Å² and 72 atoms; the film is strained by −3.0% and −3.4% in the plane and +5.1% along its normal", "values": {"electron_barrier_eV": 0.51, "hole_barrier_eV": 0.39, "work_of_separation_J_per_m2": 0.73, "shortest_distance_across_A": 2.51, "interface_dipole_eV": -0.37}, "standard_errors": {}, "definitions": {"electron_barrier_eV": "The substrate's conduction edge less the Fermi level.", "hole_barrier_eV": "The Fermi level less the substrate's valence edge.", "work_of_separation_J_per_m2": "The energy to part the interface into two relaxed slabs, with the film still strained.", "shortest_distance_across_A": "The shortest distance between an atom of the substrate and one of the film.", "interface_dipole_eV": "How far joining raises the film's levels against the substrate's, from where a common vacuum level puts them."}, "search": ["the learned potential PET-MAD, with D3's dispersion, relaxed 32 placings, and has a work of separation of 0.83 J/m² for this one", "PtGeSe ends, before relaxing and in one cell of its face, in Se₂, Pt₂ at 0.8 Å, Ge₂ at 1.5 Å, Ge₂ at 3.0 Å", "CuSe₂ ends, before relaxing and in one cell of its face, in Se₂, Cu₂ at 0.6 Å, Se₂ at 1.1 Å, Se₂ at 3.0 Å"], "other_endings": [], "bonding": "shortest distance across 2.51 Å (Cu–Se, the film's atom first); contacts within 1.17 times their covalent radii and 0.7 Å of both atoms' shortest: Cu–Se 2.8 per nm² at 2.51 Å, Se–Pt 5.5 per nm² at 2.75–2.81 Å", "structure": {"cell_A": [[6.01, 0.0, 0.0], [0.0, 6.037, 0.0], [0.0, 0.0, 50.4]], "symbols": "Se Se Pt Pt Ge Ge Ge Ge Pt Pt Se Se Se Se Pt Pt Ge Ge Ge Ge Pt Pt Se Se Se Se Pt Pt Ge Ge Ge Ge Pt Pt Se Se Se Se Pt Pt Ge Ge Ge Ge Pt Pt Se Se Se Se Cu Cu Se Se Se Se Cu Cu Se Se Se Se Cu Cu Se Se Se Se Cu Cu Se Se", "substrate_atoms": 48, "positions_from_the_learned_potential_A": [[3.71, 5.34, 7.52], [0.71, 3.72, 7.52], [5.99, 6.03, 8.39], [2.98, 3.03, 8.4], [2.28, 0.7, 8.93], [5.29, 2.32, 8.93], [5.25, 5.31, 10.57], [2.25, 3.74, 10.57], [3.0, 6.0, 11.23], [6.0, 3.06, 11.23], [0.68, 0.71, 11.97], [3.69, 2.31, 11.97], [3.7, 5.33, 13.65], [0.69, 3.72, 13.65], [0.02, 0.05, 14.4], [3.03, 2.97, 14.4], [2.3, 0.72, 15.1], [5.3, 2.3, 15.1], [5.3, 5.32, 16.63], [2.3, 3.73, 16.63], [3.03, 5.98, 17.33], [0.02, 3.07, 17.33], [0.69, 0.7, 18.08], [3.7, 2.32, 18.08], [3.7, 5.33, 19.74], [0.69, 3.72, 19.74], [0.02, 0.05, 20.49], [3.03, 2.97, 20.49], [2.3, 0.72, 21.2], [5.3, 2.3, 21.2], [5.3, 5.32, 22.72], [2.3, 3.73, 22.72], [3.03, 5.98, 23.42], [0.02, 3.07, 23.42], [0.69, 0.7, 24.17], [3.7, 2.32, 24.17], [3.69, 5.33, 25.84], [0.69, 3.73, 25.83], [0.02, 0.04, 26.58], [3.01, 2.98, 26.57], [2.29, 0.72, 27.28], [5.29, 2.3, 27.25], [5.3, 5.3, 28.84], [2.25, 3.76, 28.83], [3.05, 6.02, 29.51], [5.99, 3.02, 29.48], [0.75, 0.65, 30.23], [3.66, 2.36, 30.18], [2.74, 0.93, 42.88], [1.18, 3.95, 42.88], [0.57, 0.14, 42.06], [3.35, 3.16, 42.06], [4.2, 5.48, 41.78], [5.73, 2.46, 41.78], [2.74, 3.06, 39.62], [1.19, 0.04, 39.62], [0.43, 2.33, 39.13], [3.49, 5.35, 39.13], [4.19, 1.6, 38.5], [5.75, 4.61, 38.5], [2.74, 5.2, 36.56], [1.15, 2.17, 36.49], [0.46, 4.49, 35.93], [3.44, 1.44, 35.93], [4.17, 3.74, 35.41], [5.73, 0.75, 35.29], [2.72, 1.28, 33.37], [1.21, 4.4, 33.41], [0.39, 0.65, 32.75], [3.48, 3.57, 32.94], [4.02, 5.79, 32.1], [5.8, 3.04, 32.2]], "relaxed_positions_A": [[3.71, 5.34, 7.52], [0.71, 3.72, 7.52], [5.99, 6.03, 8.39], [2.98, 3.03, 8.4], [2.28, 0.7, 8.93], [5.29, 2.32, 8.93], [5.25, 5.31, 10.57], [2.25, 3.74, 10.57], [3.0, 6.0, 11.23], [6.0, 3.06, 11.23], [0.68, 0.71, 11.97], [3.69, 2.31, 11.97], [3.7, 5.33, 13.65], [0.69, 3.72, 13.65], [0.02, 0.05, 14.4], [3.03, 2.97, 14.4], [2.3, 0.72, 15.1], [5.3, 2.3, 15.1], [5.3, 5.32, 16.63], [2.3, 3.73, 16.63], [3.03, 5.98, 17.33], [0.02, 3.07, 17.33], [0.69, 0.7, 18.08], [3.7, 2.32, 18.08], [3.7, 5.33, 19.74], [0.69, 3.72, 19.74], [0.02, 0.05, 20.49], [3.03, 2.97, 20.49], [2.3, 0.72, 21.2], [5.3, 2.3, 21.2], [5.3, 5.32, 22.72], [2.3, 3.73, 22.72], [3.03, 5.98, 23.42], [0.02, 3.07, 23.42], [0.69, 0.7, 24.17], [3.7, 2.32, 24.17], [3.69, 5.34, 25.84], [0.69, 3.73, 25.84], [0.02, 0.05, 26.6], [3.01, 2.98, 26.59], [2.29, 0.73, 27.28], [5.28, 2.3, 27.26], [5.31, 5.31, 28.84], [2.26, 3.76, 28.84], [3.05, 6.02, 29.5], [6.0, 3.03, 29.48], [0.76, 0.66, 30.25], [3.67, 2.35, 30.19], [2.74, 0.95, 42.88], [1.18, 3.97, 42.88], [0.57, 0.16, 42.05], [3.35, 3.18, 42.05], [4.2, 5.5, 41.77], [5.73, 2.48, 41.77], [2.74, 3.08, 39.62], [1.18, 0.06, 39.62], [0.43, 2.35, 39.12], [3.49, 5.37, 39.12], [4.19, 1.62, 38.5], [5.75, 4.64, 38.5], [2.76, 5.19, 36.58], [1.14, 2.16, 36.49], [0.46, 4.48, 35.94], [3.43, 1.42, 35.9], [4.16, 3.72, 35.42], [5.74, 0.72, 35.3], [2.7, 1.26, 33.39], [1.22, 4.36, 33.45], [0.38, 0.61, 32.73], [3.47, 3.55, 32.91], [4.0, 5.76, 32.13], [5.79, 3.01, 32.23]], "largest_force_eV_per_A": 0.025}, "run_times": ["structure search with the learned potential PET-MAD and D3 (72 atoms): 196 s on 16 vCPUs (AMD EPYC).", "r²SCAN+rVV10 potentials and edges of a bulk crystal in our DFT code (12 atoms): 9 s on 16 vCPUs (AMD EPYC).", "HSE06 band edges of a bulk crystal in our DFT code (12 atoms): 22 s on 16 vCPUs (AMD EPYC).", "r²SCAN+rVV10 relaxation of a slab in our DFT code, 3 runs (24 to 72 atoms): 51 to 356 s each on 16 vCPUs (AMD EPYC, Intel Xeon).", "r²SCAN+rVV10 single point of a slab in our DFT code, 3 runs (24 to 72 atoms): 58 to 475 s each on 16 vCPUs (AMD EPYC, Intel Xeon)."]}